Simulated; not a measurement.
{"series": "Cl at the Σ9 (221)[1-10] symmetric tilt boundary of fcc metals", "what_changes": "the host", "about": "These values are gathered from the members' own records, and the series may have further members that aren't given here. A pair of members is compared in the methods that have both. The methods disagree on it if two put it in opposite orders, each by more than any stated margin, and it's otherwise too close to tell if one is within that margin. Signs are counted likewise. A percentage is null where the mean size is within the margin. Agreement between methods doesn't show that they're right.", "quantities": [{"quantity": "segregation energy, in eV: the guest's lowest form at the boundary less its lowest in the bulk, so negative where it's bound", "methods_and_checks": ["r²SCAN relaxations, from a learned potential's search, with the other methods as single points on those structures, scaled to their own lattices. They're at 0 K, with one guest in a small periodic cell. In our tests on 14 cases in metals, twice the area moved the lowest segregation energy by 0.04 eV on average (6% of the mean size, and at most 0.20 eV), and the change in the work of separation by 0.05 eV on average (5% of the mean size, and at most 0.39 eV). Harder searches on other potentials found a form over 0.05 eV lower, in the bulk or at the boundary, in none of 40 random cases, and on the faces in 1 of 40. This sort missed its lab check, of segregation energies in metals. Differences between guests' enthalpies in one metal were off by 0.43 eV, or 139% of their measured size. The median of three of our higher-energy boundaries stood for a polycrystal. Ours is the lowest site's energy at 0 K, while a measurement is made hot, and averages over many sites."], "members": [{"member": "Cu", "r²SCAN": -0.78, "PBEsol": -0.7, "RPBE": -0.64}, {"member": "Rh", "r²SCAN": -1.24, "PBEsol": -1.22, "RPBE": -1.12}, {"member": "Ir", "r²SCAN": -1.86, "PBEsol": -1.79, "RPBE": -1.7}], "agreement": {"margin": 0.05, "all methods": {"on_each_member's_sign": {"agree": 3, "disagree": 0}, "on_each_pair's_order": {"agree": 3, "disagree": 0}}, "PBEsol against r²SCAN": {"on_each_member's_sign": {"agree": 3, "disagree": 0}, "on_each_pair's_order": {"agree": 3, "disagree": 0}, "mean_difference": 0.0567, "mean_absolute_difference_as_percent_of_the_mean_size": 4.4, "mean_absolute_difference_in_changes_between_members_as_percent_of_their_mean_size": 5.6}, "RPBE against r²SCAN": {"on_each_member's_sign": {"agree": 3, "disagree": 0}, "on_each_pair's_order": {"agree": 3, "disagree": 0}, "mean_difference": 0.14, "mean_absolute_difference_as_percent_of_the_mean_size": 10.8, "mean_absolute_difference_in_changes_between_members_as_percent_of_their_mean_size": 3.7}}}, {"quantity": "change in the ideal work of separation, in eV for each guest, when the boundary is parted into two free faces, with the guest in its lowest form on or just under either face", "methods_and_checks": ["r²SCAN relaxations, from a learned potential's search, with the other methods as single points on those structures, scaled to their own lattices. They're at 0 K, with one guest in a small periodic cell. In our tests on 14 cases in metals, twice the area moved the lowest segregation energy by 0.04 eV on average (6% of the mean size, and at most 0.20 eV), and the change in the work of separation by 0.05 eV on average (5% of the mean size, and at most 0.39 eV). Harder searches on other potentials found a form over 0.05 eV lower, in the bulk or at the boundary, in none of 40 random cases, and on the faces in 1 of 40. This sort passed its lab check, of the sign of a guest's effect on cohesion in metals. Most of those measurements are loose, and the size of the change is unchecked."], "members": [{"member": "Cu", "r²SCAN": -3.31, "PBEsol": -3.14, "RPBE": -3.1}, {"member": "Rh", "note": "In r²SCAN, on the faces, the cell without the guest is magnetic, which may be an artefact.", "r²SCAN": -3.9, "PBEsol": -3.85, "RPBE": -3.79}, {"member": "Ir", "r²SCAN": -4.97, "PBEsol": -4.78, "RPBE": -4.84}], "agreement": {"margin": 0.05, "all methods": {"on_each_member's_sign": {"agree": 3, "disagree": 0}, "on_each_pair's_order": {"agree": 3, "disagree": 0}}, "PBEsol against r²SCAN": {"on_each_member's_sign": {"agree": 3, "disagree": 0}, "on_each_pair's_order": {"agree": 3, "disagree": 0}, "mean_difference": 0.137, "mean_absolute_difference_as_percent_of_the_mean_size": 3.4, "mean_absolute_difference_in_changes_between_members_as_percent_of_their_mean_size": 8.4}, "RPBE against r²SCAN": {"on_each_member's_sign": {"agree": 3, "disagree": 0}, "on_each_pair's_order": {"agree": 3, "disagree": 0}, "mean_difference": 0.15, "mean_absolute_difference_as_percent_of_the_mean_size": 3.7, "mean_absolute_difference_in_changes_between_members_as_percent_of_their_mean_size": 6.0}}}]}